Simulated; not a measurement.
{"formula": "V3MnAl2", "space_group": "P4mm", "property": "plasma frequency and Fermi velocity", "method": {"name": "r²SCAN", "program": "The DFT code and BoltzTraP2 26.3.1", "known_error": "In our tests on 28 metals, its plasma frequencies missed the measured ones by 13% in the median and were mostly too high, most of all in the magnets Fe and FeSn, at 1.7 and 2.6 times the measured."}, "notes": ["BoltzTraP2 interpolated the bands from 576 irreducible k-points. The sums over the Fermi surface are at 300 K, without spin–orbit coupling. The plasma frequency is Drude's, unscreened. All electrons are taken to have one mean free path λ, which isn't calculated. Correlations that make electrons heavier are left out.", "These are the figures of the magnetic order that is given, and can change much with that order.", "The remaining notes are on the crystal's structure and ground state.", "r²SCAN can give a metal moments that are too large, or that the real one lacks, and can choose the wrong order.", "r²SCAN's large moments on V made several metals' volumes over 5% too large in our tests."], "structure": {"cell": {"a": 3.161, "c": 8.567}, "sites": [["V", "1a", 0, 0, 0], ["V", "1a", 0, 0, 0.3619], ["V", "1b", 0.5, 0.5, 0.5028], ["Mn", "1b", 0.5, 0.5, 0.8541], ["Al", "1a", 0, 0, 0.6775], ["Al", "1b", 0.5, 0.5, 0.1833]], "relaxed_in": "r²SCAN", "starting_structure": "a guess, made by putting other elements into another crystal's structure, and relaxing or resizing it with learned potentials"}, "values": {"plasma_frequency_eV": 2.48, "rms_fermi_velocity_1e5_m_per_s": 3.04, "resistivity_times_mean_free_path_1e-16_ohm_m2": 25.3, "lowest_plasma_frequency_eV": 0.44, "highest_plasma_frequency_eV": 3.02, "resistivity_times_mean_free_path_along_best_axis_1e-16_ohm_m2": 17.1, "resistivity_times_mean_free_path_along_worst_axis_1e-16_ohm_m2": 652, "spin_polarisation_of_current_percent": 55}, "ground_state": {"method": "r²SCAN", "program": "dft", "energy_above_hull_meV_per_atom": 36, "magnetic_order": "ferrimagnetic"}, "notes_on_the_results": {"notes": ["The plasma frequency is 3.02 eV in the ab plane and 0.44 along c, with a root mean square of 2.48.", "The resistivity times λ is 17.1 × 10⁻¹⁶ Ω m² in the ab plane and 652 along c, with a harmonic mean of 25.3.", "The mean plasma frequency is 2.18 eV for the majority spin and 1.18 eV for the minority spin, which add in squares. In these sums the two spins have 0.24 and 0.12 states per eV and atom, with root-mean-square velocities of 3.26 and 2.53 × 10⁵ m/s. With one relaxation time, the current's spin polarisation is 55%, in favour of the majority spin."]}, "run_times": {"this_property": ["r²SCAN single point with band energies (6 atoms, 968 k-points, bands at 98 k-points, spin-polarised): 32 s on 4 vCPUs (AMD EPYC).", "r²SCAN single point with band energies, 4 runs (6 atoms, 968 k-points, spin-polarised): from 10 s (bands at 576 k-points) to 17 s (bands at 320 k-points) on 16 vCPUs (AMD EPYC), summing to 58 s.", "BoltzTraP2, band interpolation and Boltzmann transport, 3 runs (6 atoms, 13 bands): from 6 s (98 irreducible k-points) to 7 s (576 irreducible k-points) on 4 vCPUs (AMD EPYC), summing to 19 s.", "Together these used 19 vCPU-minutes."]}}